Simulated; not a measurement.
{"series": "Diffusion of Al along the Σ9 (221)[1-10] symmetric tilt boundary of metals", "what_changes": "the host", "about": "These values are gathered from the members' own records, and the series may have further members that aren't given here. A pair of members is compared in the methods that have both. The methods disagree on it if two put it in opposite orders, each by more than any stated margin, and it's otherwise too close to tell if one is within that margin. Signs are counted likewise. A percentage is null where the mean size is within the margin. Agreement between methods doesn't show that they're right.", "quantities": [{"quantity": "activation energy in the easiest direction, in eV", "methods_and_checks": ["r²SCAN forms and saddles in the DFT code, from a learned potential's search, with the other methods as single points on those structures, scaled to their own lattices. They're at 0 K, with one defect in a small periodic cell. Each activation energy counts from the lowest state in its own cell, so a boundary that binds the mover can have a higher one than the crystal and still carry more. H, B, C, N and O were made to travel only as interstitials. This sort missed its lab check, of activation energies in metals. Differences between guests in one metal were off by 0.41 eV, or 148% of their measured size. Differences between metals' self-diffusion were off by 0.50 eV, or 54% of their measured size. Most guests' measurements are of the triple product, which includes segregation, and were compared with the route's top over the guest in the perfect crystal. The median of three of our higher-energy boundaries stood for a polycrystal. Each was taken in its easiest direction, though a real polycrystal needs the harder ones too."], "members": [{"member": "Cu (fcc)", "r²SCAN": 1.03, "PBEsol": 1.04, "RPBE": 0.84}, {"member": "Mo (bcc)", "r²SCAN": 1.96, "PBEsol": 1.81, "RPBE": 1.74}, {"member": "Rh (fcc)", "r²SCAN": 1.69, "PBEsol": 1.79, "RPBE": 1.54}, {"member": "Ir (fcc)", "r²SCAN": 2.23, "PBEsol": 2.29, "RPBE": 2.08}], "agreement": {"margin": 0.05, "all methods": {"on_each_member's_sign": {"agree": 4, "disagree": 0}, "on_each_pair's_order": {"agree": 5, "disagree": 0, "too_close_to_tell": 1}}, "PBEsol against r²SCAN": {"on_each_member's_sign": {"agree": 4, "disagree": 0}, "on_each_pair's_order": {"agree": 5, "disagree": 0, "too_close_to_tell": 1}, "mean_difference": 0.005, "mean_absolute_difference_as_percent_of_the_mean_size": 4.6, "mean_absolute_difference_in_changes_between_members_as_percent_of_their_mean_size": 20.7}, "RPBE against r²SCAN": {"on_each_member's_sign": {"agree": 4, "disagree": 0}, "on_each_pair's_order": {"agree": 6, "disagree": 0}, "mean_difference": -0.177, "mean_absolute_difference_as_percent_of_the_mean_size": 10.3, "mean_absolute_difference_in_changes_between_members_as_percent_of_their_mean_size": 6.5}}}, {"quantity": "segregation energy of the lowest state, in eV (negative where it's bound)", "methods_and_checks": ["r²SCAN forms and saddles in the DFT code, from a learned potential's search, with the other methods as single points on those structures, scaled to their own lattices. They're at 0 K, with one defect in a small periodic cell. Each activation energy counts from the lowest state in its own cell, so a boundary that binds the mover can have a higher one than the crystal and still carry more. H, B, C, N and O were made to travel only as interstitials. This sort missed its lab check, of activation energies in metals. Differences between guests in one metal were off by 0.41 eV, or 148% of their measured size. Differences between metals' self-diffusion were off by 0.50 eV, or 54% of their measured size. Most guests' measurements are of the triple product, which includes segregation, and were compared with the route's top over the guest in the perfect crystal. The median of three of our higher-energy boundaries stood for a polycrystal. Each was taken in its easiest direction, though a real polycrystal needs the harder ones too."], "members": [{"member": "Cu (fcc)", "r²SCAN": -0.02, "PBEsol": -0.05, "RPBE": -0.01}, {"member": "Mo (bcc)", "r²SCAN": -0.59, "PBEsol": -0.43, "RPBE": -0.48}, {"member": "Rh (fcc)", "r²SCAN": -0.09, "PBEsol": -0.08, "RPBE": -0.07}, {"member": "Ir (fcc)", "r²SCAN": -0.15, "PBEsol": -0.13, "RPBE": -0.13}], "agreement": {"margin": 0.05, "all methods": {"on_each_member's_sign": {"agree": 3, "disagree": 0, "too_close_to_tell": 1}, "on_each_pair's_order": {"agree": 4, "disagree": 0, "too_close_to_tell": 2}}, "PBEsol against r²SCAN": {"on_each_member's_sign": {"agree": 3, "disagree": 0, "too_close_to_tell": 1}, "on_each_pair's_order": {"agree": 4, "disagree": 0, "too_close_to_tell": 2}, "mean_difference": 0.04, "mean_absolute_difference_as_percent_of_the_mean_size": 25.9, "mean_absolute_difference_in_changes_between_members_as_percent_of_their_mean_size": 32.8}, "RPBE against r²SCAN": {"on_each_member's_sign": {"agree": 3, "disagree": 0, "too_close_to_tell": 1}, "on_each_pair's_order": {"agree": 6, "disagree": 0}, "mean_difference": 0.04, "mean_absolute_difference_as_percent_of_the_mean_size": 18.8, "mean_absolute_difference_in_changes_between_members_as_percent_of_their_mean_size": 16.9}}}, {"quantity": "activation energy in the easiest direction less the perfect crystal's, in eV", "methods_and_checks": ["r²SCAN forms and saddles in the DFT code, from a learned potential's search, with the other methods as single points on those structures, scaled to their own lattices. They're at 0 K, with one defect in a small periodic cell. Each activation energy counts from the lowest state in its own cell, so a boundary that binds the mover can have a higher one than the crystal and still carry more. H, B, C, N and O were made to travel only as interstitials. This sort missed its lab check, of activation energies in metals. Differences between guests in one metal were off by 0.41 eV, or 148% of their measured size. Differences between metals' self-diffusion were off by 0.50 eV, or 54% of their measured size. Most guests' measurements are of the triple product, which includes segregation, and were compared with the route's top over the guest in the perfect crystal. The median of three of our higher-energy boundaries stood for a polycrystal. Each was taken in its easiest direction, though a real polycrystal needs the harder ones too."], "members": [{"member": "Cu (fcc)", "r²SCAN": -0.85, "PBEsol": -0.94, "RPBE": -0.79}, {"member": "Mo (bcc)", "r²SCAN": -2.49, "PBEsol": -2.46, "RPBE": -2.24}, {"member": "Rh (fcc)", "r²SCAN": -1.78, "PBEsol": -2.02, "RPBE": -1.67}, {"member": "Ir (fcc)", "r²SCAN": -1.87, "PBEsol": -2.16, "RPBE": -1.77}], "agreement": {"margin": 0.05, "all methods": {"on_each_member's_sign": {"agree": 4, "disagree": 0}, "on_each_pair's_order": {"agree": 6, "disagree": 0}}, "PBEsol against r²SCAN": {"on_each_member's_sign": {"agree": 4, "disagree": 0}, "on_each_pair's_order": {"agree": 6, "disagree": 0}, "mean_difference": -0.147, "mean_absolute_difference_as_percent_of_the_mean_size": 9.3, "mean_absolute_difference_in_changes_between_members_as_percent_of_their_mean_size": 22.2}, "RPBE against r²SCAN": {"on_each_member's_sign": {"agree": 4, "disagree": 0}, "on_each_pair's_order": {"agree": 6, "disagree": 0}, "mean_difference": 0.13, "mean_absolute_difference_as_percent_of_the_mean_size": 7.4, "mean_absolute_difference_in_changes_between_members_as_percent_of_their_mean_size": 11.6}}}, {"quantity": "activation energy of that mover's dilute flux in the easiest direction less the perfect crystal's, in eV (with the segregation energy counted)", "methods_and_checks": ["r²SCAN forms and saddles in the DFT code, from a learned potential's search, with the other methods as single points on those structures, scaled to their own lattices. They're at 0 K, with one defect in a small periodic cell. Each activation energy counts from the lowest state in its own cell, so a boundary that binds the mover can have a higher one than the crystal and still carry more. H, B, C, N and O were made to travel only as interstitials. This sort missed its lab check, of activation energies in metals. Differences between guests in one metal were off by 0.41 eV, or 148% of their measured size. Differences between metals' self-diffusion were off by 0.50 eV, or 54% of their measured size. Most guests' measurements are of the triple product, which includes segregation, and were compared with the route's top over the guest in the perfect crystal. The median of three of our higher-energy boundaries stood for a polycrystal. Each was taken in its easiest direction, though a real polycrystal needs the harder ones too."], "members": [{"member": "Cu (fcc)", "r²SCAN": -0.87, "PBEsol": -1.0, "RPBE": -0.8}, {"member": "Mo (bcc)", "r²SCAN": -3.09, "PBEsol": -2.9, "RPBE": -2.73}, {"member": "Rh (fcc)", "r²SCAN": -1.87, "PBEsol": -2.11, "RPBE": -1.74}, {"member": "Ir (fcc)", "r²SCAN": -2.02, "PBEsol": -2.29, "RPBE": -1.9}], "agreement": {"margin": 0.05, "all methods": {"on_each_member's_sign": {"agree": 4, "disagree": 0}, "on_each_pair's_order": {"agree": 6, "disagree": 0}}, "PBEsol against r²SCAN": {"on_each_member's_sign": {"agree": 4, "disagree": 0}, "on_each_pair's_order": {"agree": 6, "disagree": 0}, "mean_difference": -0.112, "mean_absolute_difference_as_percent_of_the_mean_size": 10.6, "mean_absolute_difference_in_changes_between_members_as_percent_of_their_mean_size": 21.9}, "RPBE against r²SCAN": {"on_each_member's_sign": {"agree": 4, "disagree": 0}, "on_each_pair's_order": {"agree": 6, "disagree": 0}, "mean_difference": 0.17, "mean_absolute_difference_as_percent_of_the_mean_size": 8.7, "mean_absolute_difference_in_changes_between_members_as_percent_of_their_mean_size": 12.9}}}]}